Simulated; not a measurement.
{"formula": "K2RaNb2O7", "space_group": "I4/mmm", "property": "effective masses", "method": {"name": "r²SCAN without spin–orbit coupling or phonons, as the bare bands' conductivity masses, averaged over each edge's carriers at 300 K", "program": "The DFT code and BoltzTraP2 26.3.1", "known_error": "In our tests against HSE06 with spin–orbit coupling, r²SCAN's mean masses were 8% off for the electrons of 12 semiconductors and 13% off for the holes of nine, which were mostly too light."}, "notes": ["A carrier's mass is the harmonic mean over directions.", "The distance to the next band is the least at one k-point, among the states within 0.1 eV of the edge.", "Spin–orbit coupling on its heavy atoms can change the masses markedly.", "Values are capped at 50 mₑ. A heavier mass is only rough, and the interpolation's noise can make it far too light.", "Coordinates of k are in the reciprocal axes of the conventional cell.", "The remaining notes are on the crystal's structure and ground state.", "Nearly all the compounds of Ra from which the hull is built are copies of like elements' compounds, so a missing competing phase is likelier than usual.", "The gap in r²SCAN is typically 20 to 30% too narrow, by our tests.", "With spin–orbit coupling a gap in r²SCAN is usually too narrow, so it needn't be nearer the real one than the gap without."], "structure": {"cell": {"a": 4.046, "c": 22.003}, "sites": [["K", "4e", 0, 0, 0.192], ["Ra", "2a", 0, 0, 0], ["Nb", "4e", 0, 0, 0.399], ["O", "2b", 0, 0, 0.5], ["O", "4e", 0, 0, 0.316], ["O", "8g", 0, 0.5, 0.0945]], "relaxed_in": "r²SCAN", "starting_structure": "a guess, made by putting other elements into another crystal's structure, with its cell estimated from like compounds, by learned potentials and a fit to DFT's volumes"}, "values": {"electron_mass_mₑ": 0.49, "electron_masses_by_direction_mₑ": {"in the ab plane": 0.33, "along c": "over 50"}, "electron_density_of_states_mass_mₑ": 1.4, "effective_density_of_conduction_states_at_300_K_per_cm3": 4e+19, "conduction_bottom_at": "Γ", "distance_to_the_next_conduction_band_eV": 0.03, "hole_mass_mₑ": 2.3, "hole_masses_by_direction_mₑ": {"in the ab plane": 1.5, "along c": "over 50"}, "hole_density_of_states_mass_mₑ": 5.1, "effective_density_of_valence_states_at_300_K_per_cm3": 2.9e+20, "valence_top_at": "zone-boundary point k = (0.5, 0.5, 0)", "distance_to_the_next_valence_band_eV": 0.0}, "ground_state": {"method": "r²SCAN", "program": "dft", "energy_above_hull_meV_per_atom": 0, "magnetic_order": "none"}, "notes_on_the_results": {"notes": ["Electrons, whose edge lies at Γ: 0.33 mₑ in the ab plane and 14000 along c, with a harmonic mean of 0.49. Their density-of-states mass, with all bands and valleys, is 1.37 mₑ. At the edge's own wavevector, the next band lies 0.03 eV higher. Among the states within 0.1 eV of the edge, that vertical distance is no smaller.", "Holes, whose edge lies at the zone-boundary point k = (0.5, 0.5, 0): 1.51 mₑ in the ab plane and 630 along c, with a harmonic mean of 2.26. Their density-of-states mass, with all bands and valleys, is 5.14 mₑ. At the edge's own wavevector, the next band lies 0.01 eV lower. Among the states within 0.1 eV of the edge, that vertical distance falls to zero."]}, "run_times": {"this_property": ["r²SCAN single point with band energies, 3 runs (12 atoms, 49 k-points): from 10 s (bands at 1 k-point) to 30 s (bands at 106 k-points) on 4 vCPUs (Intel Xeon), summing to 57 s.", "r²SCAN single point with band energies, 4 runs (12 atoms, 49 k-points): from 13 s to 17 s (both of those: bands at 320 k-points) on 16 vCPUs, summing to 59 s.", "BoltzTraP2, band interpolation and Boltzmann transport (12 atoms, 4 bands, 458 irreducible k-points): 12 s on 4 vCPUs (AMD EPYC).", "Together these used 20 vCPU-minutes."]}}